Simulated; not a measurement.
{"series": "Ordered monolayers: R = 1H,1H,2H,2H-perfluorohexyl; bare monoclinic HfO₂(-111); 2.29 molecules per nm²", "what_changes": "the head", "about": "These values are gathered from the members' own records, and the series may have further members that aren't given here. A pair of members is compared in the methods that have both. The methods disagree on it if two put it in opposite orders, each by more than any stated margin, and it's otherwise too close to tell if one is within that margin. Signs are counted likewise. A percentage is null where the mean size is within the margin. Agreement between methods doesn't show that they're right.", "quantities": [{"quantity": "the energy of the equation, per molecule, in eV", "methods_and_checks": ["Plane-wave PAW DFT in VASP 6.6.1, at 0 K with no vibrations. rev-vdW-DF2 relaxed the structures, and r²SCAN+rVV10, optB88-vdW and BEEF-vdW are single points on those. These calculations missed our marks against measured monolayers, as their changes of work function are off by 69 to 87%, mostly too negative, and their energies are unchecked. A second, harder search of 55 random layers found a packing over 0.1 eV lower for 3 of them, by up to 0.3 eV (16%). It moved their changes of work function, which depend strongly on the packing, by about 0.14 eV (12%) on average, and by up to 1.6 eV."], "members": [{"member": "R–COOH → RCOO* + H*", "rev-vdW-DF2": -2.96, "r²SCAN+rVV10": -3.35, "optB88-vdW": -3.29, "BEEF-vdW": -2.62}, {"member": "R–PO(OH)₂ → RPO₃H* + H*", "note": "Protons moved as it relaxed. In each cell the molecules have given 2 to the face, where by the equation they give 1. The values are of the relaxed structure.", "rev-vdW-DF2": -4.06, "r²SCAN+rVV10": -4.56, "optB88-vdW": -4.39, "BEEF-vdW": -3.49}, {"member": "R–SH → RS* + H*", "rev-vdW-DF2": -2.01, "r²SCAN+rVV10": -2.35, "optB88-vdW": -2.3, "BEEF-vdW": -1.56}], "agreement": {"margin": 0.1, "all methods": {"on_each_member's_sign": {"agree": 3, "disagree": 0}, "on_each_pair's_order": {"agree": 3, "disagree": 0}}, "r²SCAN+rVV10 against rev-vdW-DF2": {"on_each_member's_sign": {"agree": 3, "disagree": 0}, "on_each_pair's_order": {"agree": 3, "disagree": 0}, "mean_difference": -0.41, "mean_absolute_difference_as_percent_of_the_mean_size": 13.6, "mean_absolute_difference_in_changes_between_members_as_percent_of_their_mean_size": 7.8}, "optB88-vdW against rev-vdW-DF2": {"on_each_member's_sign": {"agree": 3, "disagree": 0}, "on_each_pair's_order": {"agree": 3, "disagree": 0}, "mean_difference": -0.317, "mean_absolute_difference_as_percent_of_the_mean_size": 10.5, "mean_absolute_difference_in_changes_between_members_as_percent_of_their_mean_size": 2.0}, "BEEF-vdW against rev-vdW-DF2": {"on_each_member's_sign": {"agree": 3, "disagree": 0}, "on_each_pair's_order": {"agree": 3, "disagree": 0}, "mean_difference": 0.453, "mean_absolute_difference_as_percent_of_the_mean_size": 15.1, "mean_absolute_difference_in_changes_between_members_as_percent_of_their_mean_size": 11.2}}}, {"quantity": "the change of work function, in eV", "methods_and_checks": ["Plane-wave PAW DFT in VASP 6.6.1, at 0 K with no vibrations. rev-vdW-DF2 relaxed the structures, and r²SCAN+rVV10, optB88-vdW and BEEF-vdW are single points on those. These calculations missed our marks against measured monolayers, as their changes of work function are off by 69 to 87%, mostly too negative, and their energies are unchecked. A second, harder search of 55 random layers found a packing over 0.1 eV lower for 3 of them, by up to 0.3 eV (16%). It moved their changes of work function, which depend strongly on the packing, by about 0.14 eV (12%) on average, and by up to 1.6 eV."], "members": [{"member": "R–COOH → RCOO* + H*", "rev-vdW-DF2": -0.39, "r²SCAN+rVV10": -0.38, "optB88-vdW": -0.38, "BEEF-vdW": -0.3}, {"member": "R–PO(OH)₂ → RPO₃H* + H*", "note": "Protons moved as it relaxed. In each cell the molecules have given 2 to the face, where by the equation they give 1. The values are of the relaxed structure.", "rev-vdW-DF2": -0.01, "r²SCAN+rVV10": 0.05, "optB88-vdW": 0.01, "BEEF-vdW": 0.11}, {"member": "R–SH → RS* + H*", "rev-vdW-DF2": -0.53, "r²SCAN+rVV10": -0.49, "optB88-vdW": -0.52, "BEEF-vdW": -0.46}], "agreement": {"margin": 0.3, "all methods": {"on_each_member's_sign": {"agree": 1, "disagree": 0, "too_close_to_tell": 2}, "on_each_pair's_order": {"agree": 2, "disagree": 0, "too_close_to_tell": 1}}, "r²SCAN+rVV10 against rev-vdW-DF2": {"on_each_member's_sign": {"agree": 2, "disagree": 0, "too_close_to_tell": 1}, "on_each_pair's_order": {"agree": 2, "disagree": 0, "too_close_to_tell": 1}, "mean_difference": 0.0367, "mean_absolute_difference_as_percent_of_the_mean_size": 11.8, "mean_absolute_difference_in_changes_between_members_as_percent_of_their_mean_size": 9.6}, "optB88-vdW against rev-vdW-DF2": {"on_each_member's_sign": {"agree": 2, "disagree": 0, "too_close_to_tell": 1}, "on_each_pair's_order": {"agree": 2, "disagree": 0, "too_close_to_tell": 1}, "mean_difference": 0.0133, "mean_absolute_difference_as_percent_of_the_mean_size": 4.3, "mean_absolute_difference_in_changes_between_members_as_percent_of_their_mean_size": 1.9}, "BEEF-vdW against rev-vdW-DF2": {"on_each_member's_sign": {"agree": 1, "disagree": 0, "too_close_to_tell": 2}, "on_each_pair's_order": {"agree": 2, "disagree": 0, "too_close_to_tell": 1}, "mean_difference": 0.0933, "mean_absolute_difference_as_percent_of_the_mean_size": 30.1, "mean_absolute_difference_in_changes_between_members_as_percent_of_their_mean_size": 9.6}}}]}